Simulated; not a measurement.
{"formula": "FrSeH", "space_group": "I4/m", "property": "orbital make-up of the electronic states", "method": {"name": "r²SCAN+rVV10, with Löwdin's projections of the states", "program": "our DFT code", "known_error": "In our tests on 61 crystals, our DFT code and VASP agreed within 0.05 eV on a centre and 1 point on a share nine times in ten, but another choice of orbitals often changes a share by 10 to 60% of itself, and typically moves a centre by 0.1 eV, or by 0.3 for an early metal's d and 0.7 for a metal's p."}, "notes": ["Our DFT code projects the states on free atoms' orbitals, made orthogonal by Löwdin's method, and our own script averages over energy, so counts and shares are approximate.", "A shell's centre is the mean energy of the middle 80% of its filled states, over all its element's atoms, and its marks are the means around their 10% and 90% points. Its count includes its share of the bonds, so a formally empty shell has one too.", "Energies are from the valence-band top, and states are counted down to −12 eV, or −17 for Se 4p. A shell may have gaps between its marks, so its centre is a mean and needn't be a level. Weight in a distant band can pull a mark far out, and the centre too.", "The shares of the highest filled and the lowest empty state are means over any states that are degenerate with them. Those within 0.3 eV can differ, since a flatter band nearby can outweigh that state.", "These states are calculated without spin–orbit coupling, which would split Se 4p.", "The remaining notes are on the crystal's structure and ground state.", "Nearly all the compounds of Fr from which the hull is built are copies of like elements' compounds, so a missing competing phase is likelier than usual.", "The gap in r²SCAN+rVV10 is typically 20 to 30% too narrow, by our tests.", "With spin–orbit coupling a gap in r²SCAN+rVV10 is usually too narrow, so it needn't be nearer the real one than the gap without."], "caution": "Some of these results are doubtful; see the notes after them.", "structure": {"cell": {"a": 8.568, "c": 9.547}, "sites": [["Fr", "4d", 0, 0.5, 0.25], ["Fr", "4e", 0, 0, 0.2408], ["H", "8h", 0.2542, 0.4199, 0], ["Se", "8h", 0.247, 0.7475, 0]], "relaxed_in": "r²SCAN+rVV10", "starting_structure": "a guess, made by putting other elements into another crystal's structure, with its cell estimated from like compounds, by learned potentials and a fit to DFT's volumes"}, "values": {"filled_shells": {"H 1s": {"electrons_per_atom": 0.7, "centre_eV": -4.88, "lower_mark_eV": -11.9, "upper_mark_eV": -3.7}, "Se 4p": {"electrons_per_atom": 4.9, "centre_eV": -1.1, "lower_mark_eV": -4.2, "upper_mark_eV": -0.2}}, "shares_within_0.3_eV_of_the_valence_band_top_percent": {"Se 4p": 95, "the rest": 5}, "shares_within_0.3_eV_of_the_conduction_band_bottom_percent": {"Se 4p": 14, "H 1s": 13, "the rest": 73}, "shares_of_the_highest_filled_state_percent": {"Se 4p": 95, "the rest": 5}, "shares_of_the_lowest_empty_state_percent": {"Se 4p": 6, "H 1s": 6, "the rest": 88}}, "ground_state": {"method": "r²SCAN+rVV10", "program": "our DFT code", "energy_above_hull_meV_per_atom": 0, "magnetic_order": "none"}, "notes_on_the_results": {"notes": ["The rest of the states lies in shells that aren't named, such as most elements' outer s, or in no orbital, as between the atoms. At the conduction-band bottom it is so large that the named shells are a poor description. Most metals' empty p shells aren't projected on, so their neighbours' counts and shares take in part of that weight."]}, "run_times": {"this_property": ["Our DFT code, r²SCAN+rVV10 single point with density of states (12 atoms, 4×4×4 k-mesh, 9×9×9 k-mesh for the density of states): 14 s on 16 vCPUs (AMD EPYC)."]}}